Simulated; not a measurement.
{"formula": "Fr2ThBr6", "space_group": "Fm-3m", "property": "Bader charges", "method": {"name": "r²SCAN+rVV10, with Bader's analysis of the density", "program": "our DFT code", "known_error": "In our tests on over 100 crystals, our DFT code's and VASP's mean charges of an element differed by 0.01 e in the median, and by about 0.3 e at most, in perchlorates, where our DFT code's match a calculation with all the electrons."}, "notes": ["A Bader charge is not an oxidation state: in a salt it's usually smaller, and in an alloy it also counts how the atoms share the space.", "Our own script averages the atoms' charges, and gives any maximum of the density on a bond between two like atoms of a non-metal or metalloid to those atoms.", "The values leave out spin–orbit coupling.", "The remaining notes are on the crystal's structure and ground state.", "Nearly all the compounds of Fr from which the hull is built are copies of like elements' compounds, so a missing competing phase is likelier than usual.", "The gap of a halide in r²SCAN+rVV10 is typically 25 to 35% too narrow, by our tests.", "With spin–orbit coupling a gap in r²SCAN+rVV10 is usually too narrow, so it needn't be nearer the real one than the gap without."], "structure": {"cell": {"a": 11.192}, "sites": [["Fr", "8c", 0.25, 0.25, 0.25], ["Th", "4a", 0, 0, 0], ["Br", "24e", 0.2533, 0, 0]], "relaxed_in": "r²SCAN+rVV10", "starting_structure": "a guess, made by putting other elements into another crystal's structure, with its cell estimated from like compounds, by learned potentials and a fit to DFT's volumes"}, "values": {"mean_charges_e": {"Fr": 0.87, "Th": 2.43, "Br": -0.69}, "mean_basin_volumes_Å3": {"Fr": 43.8, "Th": 20.8, "Br": 40.3}}, "ground_state": {"method": "r²SCAN+rVV10", "program": "our DFT code", "energy_above_hull_meV_per_atom": 0, "magnetic_order": "none"}, "run_times": {"this_property": ["Our DFT code, r²SCAN+rVV10 single point with Bader charges (9 atoms, 5×5×5 k-mesh): 28 s on 4 vCPUs (Intel Xeon)."]}}